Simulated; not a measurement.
{"material": "P2₁/m Nb₂Se₃(10-1) on P-3m1 La₂O₃(0001)", "family": "metals on semiconductors and insulators", "design": {"substrate": "La2O3", "film": "Nb2Se3", "fit": 1}, "method": "One abrupt interface between two stoichiometric slabs in vacuum, at 0 K, with the film strained to the substrate. Indices are on the axes of each space group's standard setting. Each crystal was relaxed beforehand in r²SCAN+rVV10 in VASP. The learned potential PET-MAD ranked its faces and endings, and with D3 chose the arrangement, and but for magnetic metals and some other magnets set the film's thinning and inner displacements and each slab's far face, which DFT holds as they are. r²SCAN+rVV10 in our DFT code (PAW, 480 eV, dipole correction) relaxed up to 6 Å on each side of the interface, and the same atoms of each slab alone, for up to three pairs of endings. The values are those of the pair with the highest work of separation less the cost of its two cuts, which is the potential's less what the bare slabs gain in DFT. Band edges are those of the unstrained bulk crystals in HSE06, plus any spin–orbit shift from r²SCAN in VASP, lined up by the atoms' potentials in each slab's middle, and followed to the interface along any field there.", "check_against_measurements": {"summary": "The barriers were compared with published measurements on 249 pairs, whatever face was measured and with a pair's two barriers related by its measured gap, and were 0.45 eV off for electrons and 0.53 for holes (root mean square), with the largest misses on wide gaps. Their differences between two substrates under one metal beat predicting none, though for electrons only narrowly without the gaps of over 5 eV, but those between two metals on one substrate didn't: they were 0.44 eV off against 0.38, though 70% of those measured at 0.2 eV or more had the right sign. The works were compared with those of 62 pairs, mostly from liquid drops on ceramics or glass and then raised by 28% (the median by which the solid metals' calculated surface energies exceed their liquids' measured surface tensions), and were 0.76 J/m² too high on average, most of all on nitrides, SiC and diamond, and their differences were worse than predicting none (1.04 against 0.54 J/m²). The dipole is unchecked. Where two metals' barriers were calculated to differ by 0.65 eV or more, the measured difference was typically a third of that, so a ranking of metals is the calculation's, and may not hold in real contacts. The 25 electron barriers that were calculated at 0.6 eV or less, with 1.5 eV or more for holes, were 0.5 eV too low on average. About a fifth of the library was added after this comparison: most of its magnets, ordered alloys and semimetals, every crystal of over 24 atoms, and those with Pr, Nd or a noble gas. Eleven electron barriers with those metals, seven of them Cr's, were then 0.77 eV off, or 0.43 without Cr on BN, which was 2.2 eV too low. Three more were stopped unfinished.", "properties": {"electron barrier": {"bar": "missed, with an error in a change of substrate of 0.63 eV, against a bar of 0.40 and 1.31 for predicting no change", "least_change_taken_as_resolved": "0.65 eV"}, "hole barrier": {"bar": "missed, with an error in a change of substrate of 0.80 eV, against a bar of 0.40 and 1.71 for predicting no change", "least_change_taken_as_resolved": "0.8 eV"}}, "failed": {"a barrier's change between two metals on one substrate": "an error of 0.44 eV, against a bar of 0.40 and 0.38 for predicting no change", "work of separation": "an error in a change of 1.04 J/m², against a bar of 0.45 and 0.54 for predicting no change"}}, "known_limit": "Against measurements of liquid metals on crystals with a gap, this method's works of separation did worse than predicting no change. They are those of ideal, clean faces, and can be many times the measured ones, above all on diamond, SiC and nitrides.", "warnings": ["Nothing tests how far the two crystals would react in time, or whether this interface could be grown. Other faces, endings or oxygen contents can give very different values."], "caution": "Some of these results are doubtful; see the notes after them.", "substrate": {"formula": "La2O3", "space_group": "P-3m1", "lattice_lengths_A": [3.924, 3.924, 6.077], "face": "(0001)", "cells_in_the_ending": 1, "outer_planes_before_relaxing": "O, La at 0.7 Å, O at 2.1 Å", "on_the_relaxed_bare_face": "each element's outermost atom lies at a depth of 0.0 Å for O and 0.6 Å for La", "hse06_gap_eV": 5.27, "r2scan_rvv10_gap_without_spin_orbit_coupling_eV": 4.18, "spin_orbit_coupling_included": true, "bare_ionisation_energy_eV": 6.37, "bare_electron_affinity_eV": 1.09}, "film": {"formula": "Nb2Se3", "space_group": "P2_1/m", "lattice_lengths_A": [6.554, 3.453, 9.237], "face": "(10-1)", "cells_in_the_ending": 1, "outer_planes_before_relaxing": "Se₂, NbSe at 0.6 Å, Nb₂ at 1.8 Å, NbSe at 3.1 Å", "on_the_relaxed_bare_face": "each element's outermost atom lies at a depth of 0.0 Å for Se and 0.9 Å for Nb", "note": "The lattice lengths are the unstrained crystal's, and the bare levels the strained film's.", "bare_work_function_eV": 4.85}, "fit": "2 cells of Nb₂Se₃(10-1) on 5 of La₂O₃(0001), with [010] along [1-100], in 66.7 Å² and 115 atoms; the film is strained by −1.5% and −1.6% in the plane and +1.4% along its normal", "values": {"electron_barrier_eV": 2.63, "hole_barrier_eV": 2.65, "work_of_separation_J_per_m2": 0.79, "shortest_distance_across_A": 1.88, "interface_dipole_eV": 1.13}, "standard_errors": {}, "definitions": {"electron_barrier_eV": "The substrate's conduction edge less the Fermi level.", "hole_barrier_eV": "The Fermi level less the substrate's valence edge.", "work_of_separation_J_per_m2": "The energy to part the interface into two relaxed slabs, with the film still strained.", "shortest_distance_across_A": "The shortest distance between an atom of the substrate and one of the film.", "interface_dipole_eV": "How far joining raises the film's levels against the substrate's, from where a common vacuum level puts them."}, "search": ["the learned potential PET-MAD, with D3's dispersion, relaxed 32 placings, and has a work of separation of 1.01 J/m² for this one", "La₂O₃ ends, before relaxing and in one cell of its face, in O, La at 0.7 Å, O at 2.1 Å", "Nb₂Se₃ ends, before relaxing and in one cell of its face, in Se₂, NbSe at 0.6 Å, Nb₂ at 1.8 Å, NbSe at 3.1 Å"], "other_endings": [], "bonding": "shortest distance across 1.88 Å (Nb–O, the film's atom first); contacts within 1.17 times their covalent radii and 0.7 Å of both atoms' shortest: Nb–O 3.0 per nm² at 1.88–2.10 Å, Se–La 15.0 per nm² at 3.01–3.79 Å", "structure": {"cell_A": [[0.0, 6.797, 0.0], [-9.81, -3.398, 0.0], [0.0, 0.0, 43.2]], "symbols": "O La O La O O La O La O O La O La O O La O La O O La O La O O La O La O O La O La O O La O La O O La O La O O La O La O O La O La O O La O La O O La O La O O La O La O O La O La O Se Se Se Nb Nb Nb Nb Se Se Se Se Se Se Nb Nb Nb Nb Se Se Se Se Se Se Nb Nb Nb Nb Se Se Se Se Se Se Nb Nb Nb Nb Se Se Se", "substrate_atoms": 75, "positions_from_the_learned_potential_A": [[-7.85, 2.26, 7.52], [-5.89, 1.13, 8.14], [-7.85, 0.01, 9.68], [-7.85, 2.26, 11.17], [-5.88, 1.13, 11.85], [-7.85, 2.27, 13.61], [-5.89, 1.13, 14.27], [-7.85, 0.0, 15.76], [-7.85, 2.27, 17.25], [-5.89, 1.13, 17.91], [-7.86, 2.34, 19.82], [-5.96, 1.08, 20.46], [-7.92, -0.02, 21.55], [-7.71, 2.34, 23.56], [-5.9, 1.13, 23.11], [-3.93, 2.26, 7.52], [-1.96, 1.13, 8.14], [-3.92, 0.01, 9.68], [-3.93, 2.26, 11.17], [-1.96, 1.13, 11.85], [-3.92, 2.27, 13.61], [-1.96, 1.13, 14.27], [-3.92, 0.0, 15.76], [-3.92, 2.27, 17.25], [-1.96, 1.13, 17.91], [-3.98, 2.19, 19.73], [-2.05, 1.13, 20.36], [-3.93, -0.37, 21.85], [-3.81, 2.24, 23.28], [-3.76, 0.23, 24.65], [-5.89, -1.14, 7.52], [-3.93, 4.53, 8.14], [-5.88, 3.4, 9.68], [-5.89, -1.13, 11.17], [-3.92, 4.53, 11.85], [-5.89, -1.13, 13.61], [-3.92, 4.53, 14.27], [-5.89, 3.4, 15.76], [-5.89, -1.13, 17.25], [-3.92, 4.53, 17.91], [-5.87, -1.1, 19.64], [-3.89, 4.52, 20.33], [-5.45, 3.69, 22.03], [-5.66, -1.17, 23.41], [-3.9, 4.23, 24.54], [-0.0, 2.26, 7.52], [-7.85, -2.27, 8.14], [-9.81, -3.39, 9.68], [-0.0, 2.26, 11.17], [-7.85, -2.26, 11.85], [-0.0, 2.27, 13.61], [-7.85, -2.27, 14.27], [0.0, 0.0, 15.76], [-0.0, 2.27, 17.25], [-7.85, -2.27, 17.91], [-0.05, 2.19, 19.77], [-7.75, -2.15, 20.41], [-1.43, 0.98, 22.72], [-9.72, -0.87, 23.32], [-8.0, -2.31, 22.96], [-1.96, 5.66, 7.52], [-0.0, 4.53, 8.14], [-1.96, 3.4, 9.68], [-1.96, 5.66, 11.17], [-9.81, 1.13, 11.85], [-1.96, 5.66, 13.61], [-0.0, 4.53, 14.27], [-1.96, 3.4, 15.76], [-1.96, 5.66, 17.25], [-0.0, 4.53, 17.91], [-1.86, 5.7, 19.72], [-9.76, 1.06, 20.38], [-2.2, 3.57, 21.96], [-2.13, 5.64, 23.31], [-9.73, 1.57, 22.93], [-9.46, -2.84, 35.57], [-2.86, 5.66, 35.68], [-5.78, 0.56, 35.18], [-7.62, -1.14, 34.71], [-1.01, 5.66, 33.94], [-3.4, 0.55, 33.82], [-6.56, 0.56, 32.66], [-8.46, -1.14, 32.36], [-1.53, 0.56, 32.13], [-4.59, -1.14, 31.96], [-6.65, 0.56, 29.71], [-0.02, 5.65, 29.58], [-3.0, 0.58, 29.1], [-4.75, -1.31, 29.02], [-8.0, -1.14, 27.97], [-0.53, 0.65, 27.84], [-3.72, 0.32, 26.54], [-5.76, -1.16, 26.66], [-8.46, 0.5, 26.01], [-1.6, 5.61, 26.26], [-9.46, 0.56, 35.57], [-2.86, 2.26, 35.68], [-5.78, 3.96, 35.18], [-7.62, 2.26, 34.71], [-1.01, 2.26, 33.94], [-3.4, 3.95, 33.82], [-6.56, 3.95, 32.66], [-8.46, 2.26, 32.36], [-1.53, 3.96, 32.13], [-4.59, 2.25, 31.96], [-6.77, 3.94, 29.77], [-0.03, 2.24, 29.71], [-2.8, 3.94, 29.13], [-4.79, 2.44, 28.96], [-7.95, 2.22, 27.91], [-0.46, 3.85, 27.81], [-3.75, 4.13, 26.65], [-5.55, 2.23, 26.52], [-8.53, -2.83, 26.09], [-1.8, 2.26, 26.05]], "relaxed_positions_A": [[-7.85, 2.26, 7.52], [-5.89, 1.13, 8.14], [-7.85, 0.01, 9.68], [-7.85, 2.26, 11.17], [-5.88, 1.13, 11.85], [-7.85, 2.27, 13.61], [-5.89, 1.13, 14.27], [-7.85, 0.0, 15.76], [-7.85, 2.27, 17.25], [-5.89, 1.13, 17.91], [-7.87, 2.34, 19.84], [-5.95, 1.09, 20.47], [-7.89, -0.02, 21.57], [-7.73, 2.34, 23.58], [-5.91, 1.13, 23.18], [-3.93, 2.26, 7.52], [-1.96, 1.13, 8.14], [-3.92, 0.01, 9.68], [-3.93, 2.26, 11.17], [-1.96, 1.13, 11.85], [-3.92, 2.27, 13.61], [-1.96, 1.13, 14.27], [-3.92, 0.0, 15.76], [-3.92, 2.27, 17.25], [-1.96, 1.13, 17.91], [-3.97, 2.2, 19.73], [-2.05, 1.13, 20.35], [-3.94, -0.33, 21.85], [-3.81, 2.22, 23.29], [-3.77, 0.22, 24.68], [-5.89, -1.14, 7.52], [-3.93, 4.53, 8.14], [-5.88, 3.4, 9.68], [-5.89, -1.13, 11.17], [-3.92, 4.53, 11.85], [-5.89, -1.13, 13.61], [-3.92, 4.53, 14.27], [-5.89, 3.4, 15.76], [-5.89, -1.13, 17.25], [-3.92, 4.53, 17.91], [-5.88, -1.1, 19.65], [-3.9, 4.53, 20.33], [-5.46, 3.68, 22.04], [-5.68, -1.17, 23.43], [-3.89, 4.2, 24.59], [-0.0, 2.26, 7.52], [-7.85, -2.27, 8.14], [-9.81, -3.39, 9.68], [-0.0, 2.26, 11.17], [-7.85, -2.26, 11.85], [0.0, 2.27, 13.61], [-7.85, -2.27, 14.27], [0.0, 0.0, 15.76], [0.0, 2.27, 17.25], [-7.85, -2.27, 17.91], [-0.04, 2.19, 19.79], [-7.75, -2.15, 20.42], [-1.44, 0.97, 22.73], [-9.73, -0.89, 23.34], [-7.98, -2.29, 23.03], [-1.96, 5.66, 7.52], [-0.0, 4.53, 8.14], [-1.96, 3.4, 9.68], [-1.96, 5.66, 11.17], [-9.81, 1.13, 11.85], [-1.96, 5.66, 13.61], [0.0, 4.53, 14.27], [-1.96, 3.4, 15.76], [-1.96, 5.66, 17.25], [0.0, 4.53, 17.91], [-1.86, 5.7, 19.74], [-9.76, 1.05, 20.39], [-2.2, 3.56, 21.96], [-2.13, 5.63, 23.31], [-9.73, 1.53, 22.96], [-9.5, -2.88, 35.67], [-2.9, 5.62, 35.78], [-5.82, 0.52, 35.28], [-7.66, -1.18, 34.81], [-1.06, 5.62, 34.04], [-3.44, 0.52, 33.92], [-6.6, 0.52, 32.75], [-8.5, -1.18, 32.46], [-1.57, 0.52, 32.22], [-4.63, -1.18, 32.06], [-6.72, 0.52, 29.82], [-0.04, 5.61, 29.64], [-2.98, 0.54, 29.18], [-4.8, -1.28, 29.07], [-7.99, -1.13, 28.06], [-0.6, 0.65, 27.89], [-3.71, 0.29, 26.56], [-5.77, -1.15, 26.69], [-8.52, 0.48, 26.1], [-1.6, 5.6, 26.27], [-9.5, 0.52, 35.67], [-2.9, 2.22, 35.78], [-5.82, 3.92, 35.28], [-7.66, 2.22, 34.81], [-1.06, 2.22, 34.04], [-3.44, 3.91, 33.92], [-6.6, 3.92, 32.75], [-8.5, 2.22, 32.46], [-1.57, 3.92, 32.22], [-4.63, 2.22, 32.06], [-6.79, 3.91, 29.83], [-0.04, 2.22, 29.77], [-2.88, 3.89, 29.19], [-4.84, 2.32, 29.09], [-7.93, 2.14, 28.01], [-0.55, 3.81, 27.87], [-3.75, 4.14, 26.69], [-5.58, 2.22, 26.64], [-8.54, -2.86, 26.2], [-1.82, 2.24, 26.08]], "largest_force_eV_per_A": 0.056}, "notes_on_the_results": {"warnings": ["The joined cell has rearranged, moving an atom of O in La₂O₃ by 2.1 Å, and another search could end elsewhere."]}, "run_times": ["structure search with the learned potential PET-MAD and D3 (115 atoms): 345 s on 16 vCPUs (AMD EPYC).", "r²SCAN+rVV10 potentials and edges of a bulk crystal in our DFT code (5 atoms): 6 s on 16 vCPUs (AMD EPYC).", "HSE06 band edges of a bulk crystal in our DFT code (5 atoms): 7 s on 16 vCPUs (AMD EPYC).", "r²SCAN+rVV10 relaxation of a slab in our DFT code, 3 runs (40 to 115 atoms): 42 to 1,291 s each on 16 vCPUs (AMD EPYC).", "r²SCAN+rVV10 single point of a slab in our DFT code, 3 runs (40 to 115 atoms): 34 to 330 s each on 16 vCPUs (AMD EPYC, Intel Xeon)."]}